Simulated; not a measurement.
{"formula": "Fr5H3Br2", "space_group": "C2/m", "property": "effective masses", "method": {"name": "r²SCAN+rVV10 without spin–orbit coupling or phonons, as the bare bands' conductivity masses, averaged over each edge's carriers at 300 K", "program": "The DFT code and BoltzTraP2 26.3.1"}, "notes": ["A carrier's mass is the harmonic mean over directions.", "The distance to the next band is the least at one k-point, among the states within 0.1 eV of the edge.", "Spin–orbit coupling on its heavy atoms can change the masses markedly.", "Coordinates of k are in the reciprocal axes of the conventional cell.", "The remaining notes are on the crystal's structure and ground state.", "Nearly all the compounds of Fr from which the hull is built are copies of like elements' compounds, so a missing competing phase is likelier than usual.", "The gap in r²SCAN+rVV10 is typically 20 to 30% too narrow, by our tests."], "caution": "Some of these results are doubtful; see the notes after them.", "values": {"electron_mass_mₑ": 0.63, "electron_masses_by_direction_mₑ": {"along b": 0.42, "at 2° from [10−1]": 0.48, "at 20° from the normal to the ab plane": 3.4}, "electron_density_of_states_mass_mₑ": 0.99, "effective_density_of_conduction_states_at_300_K_per_cm3": 2.5e+19, "conduction_bottom_at": "zone-boundary point k = (1, 0, −0.5)", "distance_to_the_next_conduction_band_eV": 0.26, "hole_mass_mₑ": 4.5, "hole_masses_by_direction_mₑ": {"at 7° from the normal to the bc plane": 2.7, "along b": 3.6, "at 7° from c": 48}, "hole_density_of_states_mass_mₑ": 5.7, "effective_density_of_valence_states_at_300_K_per_cm3": 3.4e+20, "valence_top_at": "zone-boundary point k = (0.5, 0.5, 0)", "distance_to_the_next_valence_band_eV": 0.18}, "structure": {"cell": {"a": 16.983, "b": 4.777, "c": 12.08, "beta": 125.43}, "sites": [["Fr", "2a", 0, 0, 0], ["Fr", "4i", 0.0829, 0, 0.4123], ["Fr", "4i", 0.3043, 0, 0.1869], ["H", "2d", 0, 0.5, 0.5], ["H", "4i", 0.1155, 0, 0.8756], ["Br", "4i", 0.3295, 0, 0.7315]], "relaxed_in": "r²SCAN+rVV10", "starting_structure": "a guess, made by putting other elements into another crystal's structure, with its cell estimated from like compounds, by learned potentials and a fit to DFT's volumes"}, "ground_state": {"method": "r²SCAN+rVV10", "program": "dft", "energy_above_hull_meV_per_atom": 34, "magnetic_order": "none"}, "notes_on_the_results": {"on_the_method": {"known_error": "We have no test on bands as narrow as its holes', whose masses depend strongly on the functional, and whose real carriers often hop as small polarons, while in our tests the electrons' masses of 12 semiconductors were 8% off HSE06's."}}, "run_times": {"this_property": ["r²SCAN+rVV10 single point with band energies, 5 runs (10 atoms, 24 k-points): from 18 s (bands at 273 k-points) to 55 s (bands at 320 k-points) on 16 vCPUs, summing to 3.0 min.", "BoltzTraP2, band interpolation and Boltzmann transport (10 atoms, 4 bands, 537 irreducible k-points): 4 s on 4 vCPUs (AMD EPYC).", "Together these used 47 vCPU-minutes."]}}